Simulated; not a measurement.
{"formula": "LuBiO4", "space_group": "I4_1/a", "property": "band gap", "method": {"name": "HSE06, without phonons or spin–orbit coupling, but for the values that name the coupling", "program": "dft", "known_error": "In our tests on 150 semiconductors to which it gave 1 to 4 eV, HSE06 missed the measured gap by 0.3 eV on average, and was up to about 1 eV too narrow in ionic ones."}, "notes": ["The change that spin–orbit coupling makes to the gap is from HSE06 made self-consistent with it.", "Coordinates of k are in the reciprocal axes of the conventional cell."], "caution": "The crystal's structure or ground state is in some doubt; see the notes after the results.", "values": {"band_gap_eV": 2.25, "gap_type": "indirect", "valence_top_at": "zone-boundary point k = (0, 0, 1)", "conduction_bottom_at": "Γ", "least_direct_gap_eV": 2.32, "least_direct_gap_at": "Γ", "band_gap_with_spin_orbit_eV": 2.29, "least_direct_gap_with_spin_orbit_eV": 2.33}, "structure": {"origin_choice": 2, "cell": {"a": 5.263, "c": 11.012}, "sites": [["Lu", "4a", 0, 0.25, 0.125], ["Bi", "4b", 0, 0.25, 0.625], ["O", "16f", 0.2045, -0.01, 0.7208]], "relaxed_in": "r²SCAN", "starting_structure": "a guess, made by putting other elements into a known structure and scaling its cell"}, "ground_state": {"method": "r²SCAN", "program": "dft", "energy_above_hull_meV_per_atom": 7, "band_gap_eV": 1.15, "band_gap_with_spin_orbit_eV": 1.09, "magnetic_order": "none"}, "notes_on_the_results": {"notes": ["The remaining notes are on the crystal's structure and ground state.", "The crystal's relaxation moved far from the starting structure.", "The crystal lies 7 meV per atom above another structure of this formula, one built by analogy with a form of LuNbO₄, in space group P2/c."]}, "run_times": {"this_property": ["HSE06 single point with band energies, 2 runs (12 atoms): 15 s (32 k-points, bands at 1 k-point) and 44 s (5×5×5 k-mesh, bands at 5 k-points) on 16 vCPUs (AMD EPYC).", "HSE06+SOC single point with band energies (12 atoms, 32 k-points, bands at 1 k-point): 86 s on 16 vCPUs (AMD EPYC).", "Together these used 39 vCPU-minutes."]}}